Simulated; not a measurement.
{"property": "nucleation of a metal on a surface: a small cluster, flat against heaped", "metal": "Bi", "atoms": 3, "substrate": "bare tetragonal W₂N(001), of the β-Mo₂N type", "series": ["Bi clusters on bare tetragonal W₂N(001), of the β-Mo₂N type, by the number of atoms", "Clusters of 3 atoms on bare tetragonal W₂N(001), of the β-Mo₂N type, by the metal", "Clusters of 3 Bi atoms, by the substrate"], "slab": "The slab was cut from the bulk crystal, with 4 atomic layers. The lowest 2 are held at the bulk's places. Its cell has 96 atoms. This ordered crystal is a model of the cubic phase, whose N atoms are disordered. So a structure in which the slab's atoms have moved far can count some of that gain as binding.", "method": "Plane-wave PAW DFT, with a dipole correction, a 3×3 k-mesh and 0.15 eV of Gaussian smearing, from which the energies are extrapolated to none. PBEsol (cutoff 510 eV) chose the structures. r²SCAN+rVV10 (510 eV) and RPBE (510 eV) relaxed those again wherever they give a value, with no wider search. All are on r²SCAN+rVV10's lattice. In the DFT code each final energy had a search for lower electronic states with collinear spins, which doesn't try every magnetic order. There is no spin–orbit, zero-point or thermal term, and no vibrations were calculated. The free atom is in each method's lowest state, which needn't be the real atom's.", "search": "The learned potentials PET-MAD-S v1.6.0 and PET-OMat-S v1.0.0 (with D3) and a third one relaxed 370 random, grown and altered starts, and any that split or came within 4.3 Å of its periodic image was dropped. PBEsol at 450 eV on a 2×2 k-mesh shifted off Γ began to relax 13 of their low structures, and went on with 6, of which 2 had the full settings. A potential also chose some of the relaxations' steps, but every structure here ends on DFT's own forces (at most 0.06 eV/Å, or 0.08 in the other relaxed methods).", "definitions": "A cluster is heaped if an atom sits on top of others, or stands over 1.2 Å above one and clearly further from the slab, so an upright one counts. Any other is called flat, and can be tilted, puckered or even three-dimensional. Either may be a saddle. One under which a bond of the slab has parted counts apart, as reacted. Reactions, alloying and defects weren't searched for. But for their difference, the energies are of the lower of flat and heaped, and a positive binding is a gain.", "known_errors": "This method missed our own marks against measurements. In r²SCAN+rVV10, dimers' binding on metals had a median error of 47% (0.09 eV; always guessing the measured median gives 34%), too strong in 6 of 14, with the right sign in 10 of 11 changes over 0.1 eV. Lone atoms' binding, nearly all on metals, had a median error of 26% (0.53 eV; always guessing the measured median gives 15%), too strong in 21 of 26, with the right sign in 48 of 62 changes over 0.1 eV. Whether the flat cluster of six is the lower gave the observed wetting in 50 of 59 pairs, and wrongly said 'wets' in 9 and 'does not wet' in 0, while guessing that metals alone are wetted gets 50. No nitride, silica or passivated face was among these. A search of twice the effort from another seed, on 25 random pairs of this sort, ended over 0.1 eV lower for 8 of 129 structures and as much higher for 1 (by at most 1.2 eV, or 11% of that one's binding against free atoms). It found 6 forms that the first hadn't, and missed 3. With a denser mesh (and a metal one layer thicker) or a wider sheet, the binding per atom of 12 clusters of four against free atoms moved by at most 0.09 eV (2%). Heaped less flat moved by at most 0.11 eV (10% of its mean size), but for one case whose new search missed the lowest heap, by 2.0 eV.", "doubts": ["Some of these results are doubtful; see the notes after them."], "energies_eV": {"heaped less flat, for the whole cluster (positive if flat is lower)": {"PBEsol": 3.5, "r²SCAN+rVV10": 3.51, "RPBE": 2.94}, "binding per atom, against lone adatoms": {"PBEsol": -0.57, "r²SCAN+rVV10": -0.58, "RPBE": -0.54}, "binding per atom, against free atoms": {"PBEsol": 4.24, "r²SCAN+rVV10": 4.01, "RPBE": 3.22}}, "agreement_on_the_sign": {"heaped less flat, for the whole cluster (positive if flat is lower)": "all 3 methods agree", "binding per atom, against lone adatoms": "all 3 methods agree"}, "structures_in_PBEsol": {"surface_cell_ang": [[12.1, 0.0], [0.0, 12.1]], "flat": {"shape": "planar", "raised_atoms": 0, "distances_between_neighbours_ang": [3.56, 3.58], "each_atom's_nearest_in_the_slab_ang": ["N 2.66, W 2.79", "W 2.95, W 2.95, W 2.99, W 3.09", "W 2.95, W 2.96, W 2.99, W 3.09"], "heights_over_the_clean_slab's_highest_atom_but_H_ang": [2.13, 1.86, 1.86], "largest_move_of_a_slab_atom_but_H_ang": 0.38, "bader_charge_e": -0.27, "atoms'_Hirshfeld_moments_muB": [0.0, 0.0, 0.0], "moment_of_the_cell_muB": 0.0, "work_function_eV": 4.09, "binding_within_the_cluster_lifted_off_and_frozen_eV": 2.47, "binding_of_that_frozen_cluster_to_the_slab_eV": 10.25, "distance_to_its_periodic_image_ang": 8.6, "atoms_from_its_middle_ang": ["Bi -1.37 -1.36 0.18", "Bi 2.15 -0.79 -0.09", "Bi -0.78 2.15 -0.09"], "nearest_slab_atoms_ang": ["N -0.73 -0.74 -2.33", "W -2.44 -2.45 -2.16", "W -2.27 3.60 -2.17", "W 3.61 -2.28 -2.17", "W 0.90 0.89 -2.17", "W 0.69 -2.22 -2.28", "W -2.21 0.68 -2.28", "W 0.67 3.76 -2.29", "W 3.77 0.66 -2.29"]}, "heaped": {"shape": "planar", "raised_atoms": 1, "distances_between_neighbours_ang": [2.91, 2.92, 3.31], "each_atom's_nearest_in_the_slab_ang": ["N 2.85, W 2.90, W 2.94", "N 2.82, W 2.91, W 2.95", "W 5.27"], "heights_over_the_clean_slab's_highest_atom_but_H_ang": [2.21, 2.21, 4.61], "largest_move_of_a_slab_atom_but_H_ang": 0.25, "bader_charge_e": -0.18, "atoms'_Hirshfeld_moments_muB": [0.0, 0.0, 0.5], "moment_of_the_cell_muB": 0.6, "work_function_eV": 4.05, "binding_within_the_cluster_lifted_off_and_frozen_eV": 5.32, "binding_of_that_frozen_cluster_to_the_slab_eV": 3.9, "distance_to_its_periodic_image_ang": 8.8, "atoms_from_its_middle_ang": ["Bi -1.65 -0.01 -0.80", "Bi 1.66 -0.02 -0.80", "Bi -0.01 0.03 1.60"], "nearest_slab_atoms_ang": ["N 3.03 -0.02 -3.26", "N -3.11 0.00 -3.24", "W -1.47 1.57 -3.22", "W 1.38 -1.60 -3.22", "W -1.58 -1.49 -3.34", "W 1.50 1.46 -3.35"]}}, "lone_adatom": {"binding_against_the_free_atom_eV": {"PBEsol": 4.81, "r²SCAN+rVV10": 4.58, "RPBE": 3.77}, "in_PBEsol": {"each_atom's_nearest_in_the_slab_ang": ["W 2.91, W 2.91, W 3.00, W 3.00"], "heights_over_the_clean_slab's_highest_atom_but_H_ang": [1.81], "largest_move_of_a_slab_atom_but_H_ang": 0.07, "bader_charge_e": -0.24, "atoms'_Hirshfeld_moments_muB": [0.0], "moment_of_the_cell_muB": 0.0, "work_function_eV": 4.14}}, "free_atom's_unpaired_electrons": {"PBEsol": 3.0, "r²SCAN+rVV10": 3.0, "RPBE": 3.0}, "clean_slab_in_PBEsol": {"work_function_eV": 4.0}, "other_runs": "Those of the lone adatom, the clean slab and the other references are in this pair's record of two atoms, and each smaller cluster's in its own.", "notes_on_the_results": {"doubts": ["The clean slab is magnetic in r²SCAN+rVV10, which may be an artefact, and the energies there include whatever of that magnetism the metal quenches."]}, "run_times": ["relaxations with a learned potential, and not DFT, 3 runs (99 atoms): 1 to 12 s each on one shared H100.", "search for a cluster's structures on the learned potential PET-MAD-S v1.6.0 (99 atoms): 1,253 s on 8 vCPUs (AMD EPYC).", "search for a cluster's structures on the learned potential PET-OMat-S v1.0.0 (99 atoms): 738 s on 8 vCPUs (AMD EPYC).", "PBEsol points of a first look at a cluster, in the DFT code, 4 runs (99 atoms): 84 to 257 s each on 8 vCPUs (AMD EPYC, AMD EPYC 9755, Intel Xeon).", "PBEsol points of a first look at a cluster (first steps chosen on PET-OMat-S v1.0.0, corrected to them), in the DFT code, 5 runs (99 atoms): 104 to 173 s each on 8 vCPUs (AMD EPYC, AMD EPYC 9755).", "PBEsol points of a first look at a cluster (first steps chosen on PET-MAD-S v1.6.0, corrected to them), in the DFT code, 4 runs (99 atoms): 122 to 321 s each on 8 vCPUs (AMD EPYC, AMD EPYC 9755, Intel Xeon).", "PBEsol points that relax a cluster (first steps chosen on PET-MAD-S v1.6.0, corrected to them), in the DFT code, 2 runs (99 atoms): 212 to 765 s each on 8 vCPUs (AMD EPYC, AMD EPYC 9755).", "PBEsol points that relax a cluster (first steps chosen on PET-OMat-S v1.0.0, corrected to them), in the DFT code, 3 runs (99 atoms): 261 to 574 s each on 8 vCPUs (AMD EPYC 9755).", "PBEsol points that relax a cluster, with the search for lower states, in the DFT code (99 atoms): 403 s on 32 vCPUs (Intel Xeon).", "PBEsol points that relax a cluster, with the search for lower states (first steps chosen on PET-OMat-S v1.0.0, corrected to them), in the DFT code (99 atoms): 2,449 s on 32 vCPUs (AMD EPYC 9755).", "r²SCAN+rVV10 points that relax a cluster, with the search for lower states, in the DFT code (99 atoms): 1,670 s on 32 vCPUs (Intel Xeon).", "RPBE points that relax a cluster, with the search for lower states, in the DFT code (99 atoms): 509 s on 32 vCPUs (AMD EPYC).", "PBEsol single points of a cluster lifted off its slab, with the search for lower states, in the DFT code, 2 runs (3 atoms): 17 to 28 s each on 8 vCPUs (AMD EPYC, AMD EPYC 9755).", "r²SCAN+rVV10 points that relax a cluster, with the search for lower states (first steps chosen on PET-OMat-S v1.0.0, corrected to them), in the DFT code (99 atoms): 2,813 s on 32 vCPUs (Intel Xeon).", "RPBE points that relax a cluster, with the search for lower states (first steps chosen on PET-OMat-S v1.0.0, corrected to them), in the DFT code (99 atoms): 680 s on 32 vCPUs (AMD EPYC)."]}